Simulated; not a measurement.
{"formula": "SrLuIO6", "space_group": "P-31c", "property": "Bader charges", "method": {"name": "r²SCAN, with Bader's analysis of the density", "program": "our DFT code", "known_error": "In our tests on over 100 crystals, our DFT code's and VASP's mean charges of an element differed by 0.01 e in the median, and by about 0.3 e at most, in perchlorates, where our DFT code's match a calculation with all the electrons."}, "notes": ["A Bader charge is not an oxidation state: in a salt it's usually smaller, and in an alloy it also counts how the atoms share the space.", "Our own script averages the atoms' charges, and gives any maximum of the density on a bond between two like atoms of a non-metal or metalloid to those atoms.", "The values leave out spin–orbit coupling.", "The remaining notes are on the crystal's structure and ground state.", "The gap in r²SCAN is typically 20 to 30% too narrow, by our tests."], "values": {"mean_charges_e": {"Sr": 1.71, "Lu": 2.23, "I": 3.65, "O": -1.27}, "mean_basin_volumes_Å3": {"Sr": 18.0, "Lu": 12.4, "I": 8.4, "O": 16.1}}, "structure": {"cell": {"a": 5.527, "c": 10.245}, "sites": [["Sr", "2b", 0, 0, 0], ["Lu", "2c", "1/3", "2/3", 0.25], ["I", "2d", "2/3", "1/3", 0.25], ["O", "12i", 0.0443, 0.3951, 0.6454]], "relaxed_in": "r²SCAN", "starting_structure": "a guess, made by putting other elements into another crystal's structure, and relaxing or resizing it with learned potentials"}, "ground_state": {"method": "r²SCAN", "program": "our DFT code", "energy_above_hull_meV_per_atom": 0, "magnetic_order": "none"}, "run_times": {"this_property": ["Our DFT code, r²SCAN single point with Bader charges (18 atoms, 196 k-points): 16 s on 4 vCPUs (AMD EPYC)."]}}